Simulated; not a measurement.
{"film": "amorphous In–Zn oxide (In:Zn = 5:1)", "defect": "an oxygen vacancy", "series": "Oxygen vacancies in amorphous In–Zn oxide (In:Zn = 5:1), from site to site", "method": "Plane-wave PAW DFT in our DFT code, at the one k-point (¼, ¼, ¼) and at the film's own fixed lattice. r²SCAN found the structures, with the middle of a smooth cutoff at 330 eV in the searches and then at 540 eV. HSE06, DD-PBE0 and HISS are single points at those structures, at 510 eV. DD-PBE0 has 1/ε∞ = 0.244 of exact exchange, by the film's calculated ε∞, and HISS is a double range-separated hybrid. An even number of electrons was relaxed without spin, and then tested for a lower magnetic state in r²SCAN, but in the hybrids only at saddles with a narrow gap. \"HSE06, relaxed\" is no single point, but has each structure converged again in HSE06. At each charge DFT relaxed starting structures about the site, and for a full shell that stayed there a learned potential proposed more. The lowest form at the site was taken, which needn't be the lowest in the cell. Where hops were searched, it then settled, step by step, into any lower minimum that it reaches with its electrons kept, either over less than 0.2 eV or, if that minimum is no hop away, by a way no higher than its lowest hop. Values are for the settled form unless they say otherwise. A vacancy lies at that O site of the perfect film which is left over when all O are matched to those by the least movement, so it can move while trapped electrons stay on some of the same metals. An ionised one often settles at another site, and its main level then includes that move. Annealing, which wasn't done, would let an ionised one find lower sites and the glass close up further about it, and so raise its levels. A hop moves an O or H by over 1.5 Å to another site, or changes what an H is bonded to. It keeps any trapped electrons at every minimum and saddle on its way, and in r²SCAN has a barrier back of at least 0.15 eV. Its barrier is r²SCAN's highest saddle over the start, with no zero-point energy or correction for images. Where it has several, those within 0.1 eV of that one were tested too, and some lower ones, as where its prefactor is large. Its rate adds the waiting time over any of them that lengthens the wait by a quarter or more in some method. An untested one may still be the slowest. A rate is along that one way, and counts no time in any minimum but the start. A hop's end may fall further. A single hop may be undone, so these aren't the activation energies of diffusion. Climbing-image nudged elastic bands (NEBs) ran towards the likeliest neighbouring minima. A saddle was sought at each hump, and any that converged was relaxed down both sides, until saddles, or NEBs with no hump, joined the two ends, or a few rounds had run. The lowest hops found are given, with each sort of end in turn. Rates are from harmonic transition-state theory with quantum modes and no thermal expansion, times Skodje and Truhlar's tunnelling factor for a parabolic barrier. A prefactor is one saddle's rate divided by exp(−barrier/kT), so it includes the zero-point energy, which the barrier leaves out. Every method's rate has r²SCAN's prefactor, in which any other mode within 15 cm⁻¹ of zero counts as 15. The modes are the whole cell's, at the lower cutoff. Structures and charges are r²SCAN's. In, Ga and Zn count as bonded to O within 2.65, 2.35 and 2.5 Å, and to H within 2.45, 2.2 and 2.25. A bond to O is broken or made if it passes that by 0.15 Å on both sides. Coordinates are in Å from the O, the vacant site, the H or the middle of two H.", "film's_making": "The film is modelled by 7 cubic, periodic and stoichiometric cells of 174 atoms, with no surface and no hydrogen of their own. A learned potential cooled each from a melt, at 30 K/ps from 1,900 to 700 K, at no pressure. Most compositions were cooled more slowly, but those like this one then tend to crystallise. 1 more of this film's cells was dropped for beginning to crystallise. r²SCAN relaxed the cells to zero pressure, though a cube keeps a shear stress of about 1 GPa, and aged them: it put a vacancy (neutral, and +2) or a proton at each O, or a hydride beside each metal atom, relaxed, undid that and relaxed again, and kept any form that was over 0.04 eV lower with no O–O or metal–metal bond. A wider search can still find lower ones. A sputtered or ALD film isn't made so, and its structure may differ.", "known_errors": "At 34 sites r²SCAN's search was repeated with twice the effort and another seed. Of their 50 lowest barriers, 37 stayed within 0.05 eV. The rest moved by a median of 24%, and three several-fold, mostly as the defect began in another form. At the full cutoff and with opposite finite differences, 12 hops' r²SCAN prefactors moved by 0.08 of a decade (root mean square; 20%), but the harmonic approximation itself wasn't tested. Converged again in cells eight times as large, in r²SCAN at the lower cutoff, 61 barriers moved by 0.10 eV (root mean square; 12% of their mean), and most where the defect rearranges the film widely. Nine more had saddles whose filled level lay over r²SCAN's conduction edge or within 0.3 eV of it, and at least four of those ionised. Even with their electrons kept at the defect, the nine fell by 25% on average (17% in HSE06 at those structures), and two by over 75%. At the same structures, 31 r²SCAN barriers differed in VASP by 0.05 eV (root mean square; 6%). Against the RPA at the same structures, 36 barriers of defects with H were on average 12% lower in r²SCAN, and 7 to 8% in HSE06 and DD-PBE0, while HISS's scattered by 12%. For 24 of bare vacancies, the root mean square difference was 5% in HSE06 and DD-PBE0, 10% in r²SCAN and 14% in HISS. ", "lab_check": "We found no measured barrier or rate that is known to be this defect's, so these values are unchecked. Models of films' anneals and transistors' drift that were built on like calculations have missed their tests against measurements.", "cell": {"atoms": "In60 Zn12 O102", "side_Å": 13.24, "film's_density_g/cm³": 6.63}, "site": "cell 6, site 158 (InZn2), an O that was chosen at random, apart from its cell's others", "charges": [{"charge": "+2", "start": {"vacant_O_site_in_the_perfect_film": {"its_metals_(and_how_many_O_each_has)": "Zn at 1.87 Å (4 O), Zn at 1.91 Å (4 O), In at 2.03 Å (6 O)", "Bader_charge_e": -1.27, "electron's_potential_energy_over_the_mean_at_O_eV": 0.28}}, "search": "12 relaxations at neighbouring places, 19 NEBs and 23 saddles", "hops": [{"hop": "the vacancy moves", "saddles_on_the_way": 1, "film's_change": {"furthest_move": "O by 2.59 Å", "move_over_0.5_Å": "5 O and 1 Zn", "bonds_broken": "6 In–O and 3 Zn–O", "bonds_made": "3 In–O and 1 Zn–O"}, "saddle": {"its_unstable_mode_moves_most": "O", "moving_O's_metals": "Zn at 1.90 Å (4 O), In at 2.05 Å (6 O), Zn at 2.32 Å (4 O)", "atoms_within_3.5_Å_of_the_moving_O_xyz": "O 0.00 0.00 0.00; Zn 0.07 -0.56 1.82; In 1.35 1.13 -1.06; Zn -1.61 1.53 -0.66; In 0.73 -2.40 -0.85; O -0.04 0.01 -2.76; O -2.80 0.01 -0.81; O 0.90 -2.50 1.28; O -0.19 2.71 -1.35; O -1.44 -2.42 -1.13; O -1.63 -1.22 2.39; O 1.80 -0.21 2.60; O 2.31 2.10 0.65; Zn 2.63 -1.54 1.26; In -2.80 -1.70 0.62; In -2.00 -0.89 -2.58", "imaginary_wavenumber_cm⁻¹": 156}, "end": {"metals_about_the_emptied_site": "In2Zn2"}, "end_over_the_start_eV": {"r²SCAN": -0.31, "HSE06": -0.32, "DD-PBE0": -0.32, "HISS": -0.37, "HSE06, relaxed": -0.35}, "barrier_eV": {"r²SCAN": 0.43, "HSE06": 0.49, "DD-PBE0": 0.49, "HISS": 0.58, "HSE06, relaxed": 0.47}, "barrier's_range_across_methods": {"eV": 0.14, "percent_of_their_mean": 29}, "zero-point_change_eV": -0.04, "rates": {"100 °C": {"prefactor_THz": 140.0, "log10_of_the_rate_per_second": {"r²SCAN": 8.3, "HSE06": 7.6, "DD-PBE0": 7.6, "HISS": 6.4, "HSE06, relaxed": 7.9}, "range_in_decades": 1.9}, "250 °C": {"prefactor_THz": 130.0, "log10_of_the_rate_per_second": {"r²SCAN": 9.9, "HSE06": 9.4, "DD-PBE0": 9.4, "HISS": 8.6, "HSE06, relaxed": 9.6}, "range_in_decades": 1.4}, "400 °C": {"prefactor_THz": 130.0, "log10_of_the_rate_per_second": {"r²SCAN": 10.9, "HSE06": 10.4, "DD-PBE0": 10.5, "HISS": 9.8, "HSE06, relaxed": 10.6}, "range_in_decades": 1.1}}}, {"hop": "the vacancy moves", "saddles_on_the_way": 1, "film's_change": {"furthest_move": "O by 2.65 Å", "move_over_0.5_Å": "2 O, 1 In and 3 Zn", "bonds_broken": "6 In–O and 3 Zn–O", "bonds_made": "5 In–O and 2 Zn–O"}, "saddle": {"its_unstable_mode_moves_most": "O", "moving_O's_metals": "Zn at 1.92 Å (4 O), In at 1.98 Å (5 O), In at 2.55 Å (7 O)", "atoms_within_3.5_Å_of_the_moving_O_xyz": "O 0.00 0.00 0.00; Zn -1.13 -0.86 -1.28; In -0.54 0.12 1.90; O 0.53 0.25 -2.42; In -0.56 2.09 -1.34; O -2.34 0.70 -1.27; In 2.46 1.30 0.18; O 1.73 0.44 2.16; O 1.08 2.79 0.03; O 2.98 -0.66 -0.30; In 1.97 -1.52 -2.05; Zn 0.86 -3.22 0.75; O -2.65 0.71 2.06", "imaginary_wavenumber_cm⁻¹": 114}, "end": {"metals_about_the_emptied_site": "In4"}, "end_over_the_start_eV": {"r²SCAN": -1.0, "HSE06": -1.11, "DD-PBE0": -1.11, "HISS": -1.32}, "barrier_eV": {"r²SCAN": 0.52, "HSE06": 0.45, "DD-PBE0": 0.45, "HISS": 0.34, "HSE06, relaxed": 0.45}, "barrier's_range_across_methods": {"eV": 0.18, "percent_of_their_mean": 40}, "zero-point_change_eV": 0.02, "rates": {"100 °C": {"prefactor_THz": 9.5, "log10_of_the_rate_per_second": {"r²SCAN": 6.0, "HSE06": 6.9, "DD-PBE0": 6.9, "HISS": 8.4, "HSE06, relaxed": 6.9}, "range_in_decades": 2.4}, "250 °C": {"prefactor_THz": 12.0, "log10_of_the_rate_per_second": {"r²SCAN": 8.1, "HSE06": 8.8, "DD-PBE0": 8.7, "HISS": 9.8, "HSE06, relaxed": 8.7}, "range_in_decades": 1.7}, "400 °C": {"prefactor_THz": 13.0, "log10_of_the_rate_per_second": {"r²SCAN": 9.2, "HSE06": 9.8, "DD-PBE0": 9.7, "HISS": 10.5, "HSE06, relaxed": 9.7}, "range_in_decades": 1.3}}, "notes": ["At the end, relaxing in HSE06 led to another structure, with a move of 0.6 Å, so that has no value."]}, {"hop": "the vacancy moves", "saddles_on_the_way": 1, "film's_change": {"furthest_move": "O by 2.63 Å", "move_over_0.5_Å": "2 O and 2 Zn", "bonds_broken": "4 In–O and 2 Zn–O", "bonds_made": "2 In–O and 2 Zn–O"}, "saddle": {"its_unstable_mode_moves_most": "O", "moving_O's_metals": "Zn at 1.86 Å (3 O), In at 2.13 Å (6 O)", "atoms_within_3.5_Å_of_the_moving_O_xyz": "O 0.00 0.00 0.00; Zn -1.66 -0.69 -0.47; In 1.53 -1.22 -0.85; O 2.63 -0.20 0.76; O -0.60 2.20 1.57; In 1.83 1.74 1.14; In -0.92 0.48 2.74; O -2.86 0.82 -0.32; In -1.67 2.64 -0.17; O 1.15 -2.96 0.11; O 1.85 -0.05 -2.62; O 1.21 0.75 3.07; O 0.13 -2.22 -2.62; In 1.68 2.02 -2.27", "imaginary_wavenumber_cm⁻¹": 91}, "end": {"metals_about_the_emptied_site": "In4"}, "end_over_the_start_eV": {"r²SCAN": -0.55, "HSE06": -0.57, "DD-PBE0": -0.57, "HISS": -0.57, "HSE06, relaxed": -0.58}, "barrier_eV": {"r²SCAN": 0.64, "HSE06": 0.75, "DD-PBE0": 0.74, "HISS": 0.9, "HSE06, relaxed": 0.73}, "barrier's_range_across_methods": {"eV": 0.26, "percent_of_their_mean": 35}, "zero-point_change_eV": -0.03, "rates": {"100 °C": {"prefactor_THz": 22.0, "log10_of_the_rate_per_second": {"r²SCAN": 4.7, "HSE06": 3.3, "DD-PBE0": 3.3, "HISS": 1.2, "HSE06, relaxed": 3.5}, "range_in_decades": 3.5}, "250 °C": {"prefactor_THz": 21.0, "log10_of_the_rate_per_second": {"r²SCAN": 7.2, "HSE06": 6.1, "DD-PBE0": 6.2, "HISS": 4.7, "HSE06, relaxed": 6.3}, "range_in_decades": 2.5}, "400 °C": {"prefactor_THz": 20.0, "log10_of_the_rate_per_second": {"r²SCAN": 8.5, "HSE06": 7.7, "DD-PBE0": 7.8, "HISS": 6.6, "HSE06, relaxed": 7.9}, "range_in_decades": 2.0}}}]}, {"charge": "0", "start": {"vacant_O_site_in_the_perfect_film": {"its_metals_(and_how_many_O_each_has)": "Zn at 1.87 Å (4 O), Zn at 1.91 Å (4 O), In at 2.03 Å (6 O)", "Bader_charge_e": -1.27, "electron's_potential_energy_over_the_mean_at_O_eV": 0.28}, "trapped_electrons": {"of_the_highest_filled_level": "Zn with 3 O has 15% (and gains 0.40 e), In with 5 O has 13% (and gains 0.53 e), Zn with 3 O has 11% (and gains 0.28 e)", "closest_of_those_metals": "Zn–In at 2.68 Å, against 3.14 in the perfect film"}}, "search": "13 relaxations at neighbouring places, 11 NEBs and 11 saddles", "ionising": "It can give electrons to the conduction band. In r²SCAN the lowest such way found has its top 0.45 eV over the start. That is only an upper bound, and has no rate, since the band lies well over its true edge at this k-point.", "hops": "None with a converged saddle and its electrons trapped all the way was found within about 3.5 eV, which doesn't show that there is none."}], "note_on_the_runs": "A run of rough relaxations has up to four, with the time of all and the steps of the longest.", "run_times": ["rough r²SCAN relaxations of a search, in our DFT code, 7 runs (173 atoms): 54 to 928 s each on 4 vCPUs (AMD EPYC, Intel Xeon).", "rough r²SCAN bands, with their saddles and descents, in our DFT code, 30 runs (173 atoms): 140 to 3,688 s each on 8 vCPUs (AMD EPYC, Intel Xeon).", "r²SCAN saddle search and single point, in our DFT code, 4 runs (173 atoms): 346 to 629 s each on 8 vCPUs (AMD EPYC, Intel Xeon).", "single points in HSE06, DD-PBE0, HISS, with the search for lower states, in our DFT code, 6 runs (173 atoms): 726 to 1,003 s each on 16 vCPUs (AMD EPYC).", "HSE06 saddle search and single point, in our DFT code, 3 runs (173 atoms): 824 to 1,624 s each on 16 vCPUs (AMD EPYC).", "r²SCAN relaxation and single point, in our DFT code, 3 runs (173 atoms): 180 to 246 s each on 8 vCPUs (AMD EPYC, Intel Xeon).", "HSE06 relaxation and single point, in our DFT code, 3 runs (173 atoms): 504 to 1,113 s each on 16 vCPUs (AMD EPYC, Intel Xeon).", "the whole cell's rough r²SCAN force constants, by finite differences, in our DFT code, 4 runs (173 atoms): 19,510 to 28,301 s each on 4 vCPUs (AMD EPYC, Intel Xeon)."]}